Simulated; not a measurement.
{"series": "Selective deposition: Ru(dmbd)(CO)₃ [tricarbonyl(2,3-dimethylbutadiene)ruthenium] on a layer of BuSH [butanethiol] on each surface", "what_changes": "the surface", "about": "These values are gathered from the members' own records, and the series may have further members that aren't given here. A pair of members is compared in the methods that have both. The methods disagree on it if two put it in opposite orders, each by more than any stated margin, and it's otherwise too close to tell if one is within that margin. Signs are counted likewise. A percentage is null where the mean size is within the margin. Agreement between methods doesn't show that they're right.", "quantities": [{"quantity": "the whole precursor's adsorption energy on the full layer, in eV", "methods_and_checks": ["Plane-wave PAW DFT on slabs in the DFT code. Learned potentials proposed the structures, r²SCAN+rVV10 converged them, and any other method is a single point on those. Energies have no zero-point terms. Each member has the fastest of its searched reactions, by transition-state theory at 250 °C and 10 Pa, so the sort can change along the series. A product can fall back until its by-product leaves, or until a further step uses it up, which is assumed to take a second. An H atom that splits off an arriving molecule on a metal is assumed not to return. The layer is one packing in a small periodic cell, on an ideal slab, and a missing molecule repeats in every cell. A real layer has a range of gaps, and boundaries and dirt, and can spread aside to make room. A co-reactant can also change it, as by hydrolysing a silane's remaining ligands. So these numbers don't say whether a real film grows. No barrier in a layer has been checked against a measurement. Forty cases on layers were searched again, from another seed and with twice the effort. In r²SCAN+rVV10, 76 bound states moved by 0.06 eV on average (5% of the binding), and three were lower by 0.2 to 0.9 eV. 126 reactions' tops moved by 0.15 eV (13% of their mean distance from the gas's level): 12 were lower by 0.2 to 1.3 eV, and 14 higher by 0.2 to 1.0. So the fastest rate at 250 °C moved over a hundredfold on 17 of 75 faces. Both searches share their potentials and their rules for sites, and can miss the same path. These are calculated steps on ideal slabs, and no forecast of whether or where a film grows, even where the methods agree. A rule that we built on such steps called 22 of 50 published cases of selective deposition rightly (44%), where always saying “no selectivity” gets 25."], "members": [{"member": "bare Ru(0001)", "r²SCAN+rVV10": -0.5, "rev-vdW-DF2": -0.39, "optB88-vdW": -0.63}]}, {"quantity": "the energy of the fastest reaction's top on the full layer, from the reactants, in eV"}, {"quantity": "the whole precursor's adsorption energy on the layer with one molecule missing, in eV", "methods_and_checks": ["Plane-wave PAW DFT on slabs in the DFT code. Learned potentials proposed the structures, r²SCAN+rVV10 converged them, and any other method is a single point on those. Energies have no zero-point terms. Each member has the fastest of its searched reactions, by transition-state theory at 250 °C and 10 Pa, so the sort can change along the series. A product can fall back until its by-product leaves, or until a further step uses it up, which is assumed to take a second. An H atom that splits off an arriving molecule on a metal is assumed not to return. The layer is one packing in a small periodic cell, on an ideal slab, and a missing molecule repeats in every cell. A real layer has a range of gaps, and boundaries and dirt, and can spread aside to make room. A co-reactant can also change it, as by hydrolysing a silane's remaining ligands. So these numbers don't say whether a real film grows. No barrier in a layer has been checked against a measurement. Forty cases on layers were searched again, from another seed and with twice the effort. In r²SCAN+rVV10, 76 bound states moved by 0.06 eV on average (5% of the binding), and three were lower by 0.2 to 0.9 eV. 126 reactions' tops moved by 0.15 eV (13% of their mean distance from the gas's level): 12 were lower by 0.2 to 1.3 eV, and 14 higher by 0.2 to 1.0. So the fastest rate at 250 °C moved over a hundredfold on 17 of 75 faces. Both searches share their potentials and their rules for sites, and can miss the same path. These are calculated steps on ideal slabs, and no forecast of whether or where a film grows, even where the methods agree. A rule that we built on such steps called 22 of 50 published cases of selective deposition rightly (44%), where always saying “no selectivity” gets 25."], "members": [{"member": "bare Ru(0001)", "r²SCAN+rVV10": -0.6, "rev-vdW-DF2": -0.53, "optB88-vdW": -0.81}]}, {"quantity": "the energy of the fastest reaction's top on the layer with one molecule missing, from the reactants, in eV"}]}